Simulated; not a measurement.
{"formula": "Ti6C4Bi", "space_group": "Cmcm", "property": "plasma frequency and Fermi velocity", "method": {"name": "r²SCAN", "program": "The DFT code and BoltzTraP2 26.3.1", "known_error": "In our tests on 28 metals, its plasma frequencies missed the measured ones by 13% in the median and were mostly too high, most of all in the magnets Fe and FeSn, at 1.7 and 2.6 times the measured."}, "notes": ["BoltzTraP2 interpolated the bands from 408 irreducible k-points. The sums over the Fermi surface are at 300 K, without spin–orbit coupling. The plasma frequency is Drude's, unscreened. All electrons are taken to have one mean free path λ, which isn't calculated. Correlations that make electrons heavier are left out."], "structure": {"cell": {"a": 3.194, "b": 10.531, "c": 16.689}, "sites": [["Ti", "4a", 0, 0, 0], ["Ti", "4c", 0, 0.1208, 0.25], ["Ti", "8f", 0, 0.2754, 0.5738], ["Ti", "8f", 0, 0.4697, 0.1411], ["C", "8f", 0, 0.0918, 0.1194], ["C", "8f", 0, 0.3607, 0.0393], ["Bi", "4c", 0, 0.8329, 0.25]], "relaxed_in": "r²SCAN", "starting_structure": "a guess, made by putting other elements into a known structure and scaling its cell"}, "values": {"plasma_frequency_eV": 2.59, "rms_fermi_velocity_1e5_m_per_s": 3.29, "resistivity_times_mean_free_path_1e-16_ohm_m2": 25.5, "lowest_plasma_frequency_eV": 2.01, "highest_plasma_frequency_eV": 3.3, "resistivity_times_mean_free_path_along_best_axis_1e-16_ohm_m2": 15.7, "resistivity_times_mean_free_path_along_worst_axis_1e-16_ohm_m2": 44.3}, "ground_state": {"method": "r²SCAN", "program": "dft", "energy_above_hull_meV_per_atom": 62, "magnetic_order": "none"}, "notes_on_the_results": {"notes": ["The plasma frequency is 3.30 eV along a, 2.29 along b and 2.01 along c, with a root mean square of 2.59. On their own k-mesh, these sums have 0.30 states per eV and atom at the Fermi level.", "The resistivity times λ is 15.7 × 10⁻¹⁶ Ω m² along a, 31.7 along b and 44.3 along c, with a harmonic mean of 25.5."]}, "run_times": {"this_property": ["r²SCAN single point with band energies, 5 runs (22 atoms, 160 k-points): from 22 s (bands at 72 k-points) to 26 s (bands at 408 k-points) on 16 vCPUs, summing to 1.9 min.", "BoltzTraP2, band interpolation and Boltzmann transport, 3 runs (22 atoms, 9 bands): from 4 s (72 irreducible k-points) to 5 s (408 irreducible k-points) on 4 vCPUs (AMD EPYC), summing to 13 s.", "Together these used 32 vCPU-minutes."]}}